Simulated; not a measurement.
{"formula": "Y4N2Te3", "space_group": "Pnna", "property": "Bader charges", "method": {"name": "r²SCAN+rVV10, with Bader's analysis of the density", "program": "our DFT code", "known_error": "In our tests on over 100 crystals, our DFT code's and VASP's mean charges of an element differed by 0.01 e in the median, and by about 0.3 e at most, in perchlorates, where our DFT code's match a calculation with all the electrons."}, "notes": ["A Bader charge is not an oxidation state: in a salt it's usually smaller, and in an alloy it also counts how the atoms share the space.", "Our own script averages the atoms' charges, and gives any maximum of the density on a bond between two like atoms of a non-metal or metalloid to those atoms.", "The values leave out spin–orbit coupling.", "The remaining notes are on the crystal's structure and ground state.", "The gap in r²SCAN+rVV10 is typically 20 to 30% too narrow, by our tests."], "structure": {"cell": {"a": 7.246, "b": 11.605, "c": 11.001}, "sites": [["Y", "8e", 0.0238, 0.091, 0.1773], ["Y", "8e", 0.1648, 0.6531, 0.1182], ["N", "4c", 0.25, 0, 0.2746], ["N", "4d", 0.1556, 0.25, 0.25], ["Te", "4c", 0.25, 0, 0.6087], ["Te", "8e", 0.13, 0.1614, 0.9178]], "relaxed_in": "r²SCAN+rVV10", "starting_structure": "a guess, made by putting other elements into another crystal's structure, and relaxing or resizing it with learned potentials"}, "values": {"mean_charges_e": {"Y": 1.94, "N": -1.86, "Te": -1.35}, "mean_basin_volumes_Å3": {"Y": 15.8, "N": 18.3, "Te": 43.9}}, "ground_state": {"method": "r²SCAN+rVV10", "program": "our DFT code", "energy_above_hull_meV_per_atom": 1, "magnetic_order": "none"}, "notes_on_the_results": {"notes": ["The remaining notes are on the crystal's structure and ground state.", "Only estimates put some other structures of this formula higher, so one may still be lower. They rest on stored DFT results in our DFT code's r²SCAN and VASP's r²SCAN+rVV10, shifted by a fit to the scale of our DFT code's r²SCAN+rVV10. Only the shift depends on structures that a learned potential relaxed."]}, "run_times": {"this_property": ["Our DFT code, r²SCAN+rVV10 single point with Bader charges (36 atoms, 54 k-points): 35 s on 16 vCPUs (AMD EPYC)."]}}